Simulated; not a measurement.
{"formula": "Mg2AgN", "space_group": "Cmcm", "property": "orbital make-up of the electronic states", "method": {"name": "r²SCAN, with Löwdin's projections of the states", "program": "our DFT code", "known_error": "In our tests on 61 crystals, our DFT code and VASP agreed within 0.05 eV on a centre and 1 point on a share nine times in ten, but another choice of orbitals often changes a share by 10 to 60% of itself, and typically moves a centre by 0.1 eV, or by 0.3 for an early metal's d and 0.7 for a metal's p."}, "notes": ["Our DFT code projects the states on free atoms' orbitals, made orthogonal by Löwdin's method, and our own script averages over energy, so counts and shares are approximate.", "A shell's centre is the mean energy of the middle 80% of its filled states, over all its element's atoms, and its marks are the means around their 10% and 90% points. Its count includes its share of the bonds, so a formally empty shell has one too.", "What a shell has below the lowest energy that is counted, as in the 2s bands of N, O and F, is left out, so its count can be short.", "Energies are from the Fermi level, and states are counted down to −12 eV. A shell may have gaps between its marks, so its centre is a mean and needn't be a level. Weight in a distant band can pull a mark far out, and the centre too.", "Densities of states are of both spins, and are converged to about 5%, except beside narrow peaks and in dips. Those at the Fermi level are averaged over about 0.1 eV, so beside a steep edge they take in its tail."], "caution": "Some of these results are doubtful; see the notes after them.", "structure": {"cell": {"a": 3.141, "b": 17.721, "c": 4.273}, "sites": [["Mg", "4c", 0, 0.1201, 0.25], ["Mg", "4c", 0, 0.2784, 0.25], ["Ag", "4c", 0, 0.4536, 0.25], ["N", "4c", 0, 0.6979, 0.25]], "relaxed_in": "r²SCAN", "starting_structure": "a guess, made by putting other elements into a known structure and scaling its cell"}, "values": {"filled_shells": {"Ag 4d": {"electrons_per_atom": 9.9, "centre_eV": -5.09, "lower_mark_eV": -6.0, "upper_mark_eV": -4.1}, "N 2p": {"electrons_per_atom": 5.0, "centre_eV": -3.09, "lower_mark_eV": -5.0, "upper_mark_eV": -1.5}}, "states_at_the_fermi_level_per_eV_per_atom": 0.2, "mean_states_per_eV_per_atom_in_ranges_from_the_fermi_level": {"−1.5 to 0 eV": 0.19, "−0.3 to 0 eV": 0.19, "0 to 0.3 eV": 0.23, "0 to 1.5 eV": 0.22}, "shares_at_the_fermi_level_percent": {"N 2p": 22, "Ag 4d": 4, "the rest": 74}, "states_at_the_fermi_level_per_eV_per_atom_of_its_element": {"Ag 4d": 0.028, "N 2p": 0.18}}, "ground_state": {"method": "r²SCAN", "program": "our DFT code", "energy_above_hull_meV_per_atom": 152, "magnetic_order": "none"}, "notes_on_the_results": {"notes": ["Within 1.5 eV of the Fermi level the density of states, per eV and atom and averaged over about 0.1 eV, is highest (0.28) at +0.95 eV. Within 1.5 eV of the Fermi level it is lowest (0.15) at −0.65 eV.", "The rest of the states lies in shells that aren't named, such as most elements' outer s, or in no orbital, as between the atoms. At the Fermi level it is so large that the named shells are a poor description. Most metals' empty p shells aren't projected on, so their neighbours' counts and shares take in part of that weight."]}, "run_times": {"this_property": ["Our DFT code, r²SCAN single point with density of states (8 atoms, 968 k-points, 6,615-point k-mesh for the density of states): 30 s on 16 vCPUs (AMD EPYC)."]}}